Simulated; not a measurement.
{"series": "Diffusion of Li along the Σ3 (112)[1-10] symmetric tilt boundary of metals", "what_changes": "the host", "about": "These values are gathered from the members' own records, and the series may have further members that aren't given here. A pair of members is compared in the methods that have both. The methods disagree on it if two put it in opposite orders, each by more than any stated margin, and it's otherwise too close to tell if one is within that margin. Signs are counted likewise. A percentage is null where the mean size is within the margin. Agreement between methods doesn't show that they're right.", "quantities": [{"quantity": "activation energy in the easiest direction, in eV", "methods_and_checks": ["r²SCAN forms and saddles in the DFT code, from a learned potential's search, with the other methods as single points on those structures, scaled to their own lattices. They're at 0 K, with one defect in a small periodic cell. Each activation energy counts from the lowest state in its own cell, so a boundary that binds the mover can have a higher one than the crystal and still carry more. H, B, C, N and O were made to travel only as interstitials. This sort missed its lab check, of activation energies in metals. Differences between guests in one metal were off by 0.41 eV, or 148% of their measured size. Differences between metals' self-diffusion were off by 0.50 eV, or 54% of their measured size. Most guests' measurements are of the triple product, which includes segregation, and were compared with the route's top over the guest in the perfect crystal. The median of three of our higher-energy boundaries stood for a polycrystal. Each was taken in its easiest direction, though a real polycrystal needs the harder ones too."], "members": [{"member": "Cu (fcc)", "note": "For Li in place of Cu, with one Cu vacancy, at the boundary: in this narrow cell it can travel through its periodic image, by a closed row of displaced atoms or by leaving a part of itself behind, which is no lone defect's route. Such forms, and the hops whose proposed paths do so, were set aside. For Li as an interstitial, or on a site beside an interstitial Cu atom, at the boundary: at its highest point in either direction the two sides have sheared by 0.5 Å, which one defect couldn't do to a wide boundary, so that barrier may depend on the cell's width.", "r²SCAN": 1.24, "PBEsol": 1.36, "RPBE": 1.05}, {"member": "Mo (bcc)", "r²SCAN": 3.82, "PBEsol": 3.88, "RPBE": 3.58}], "agreement": {"margin": 0.05, "all methods": {"on_each_member's_sign": {"agree": 2, "disagree": 0}, "on_each_pair's_order": {"agree": 1, "disagree": 0}}, "PBEsol against r²SCAN": {"on_each_member's_sign": {"agree": 2, "disagree": 0}, "on_each_pair's_order": {"agree": 1, "disagree": 0}, "mean_difference": 0.09, "mean_absolute_difference_as_percent_of_the_mean_size": 3.6, "mean_absolute_difference_in_changes_between_members_as_percent_of_their_mean_size": 2.3}, "RPBE against r²SCAN": {"on_each_member's_sign": {"agree": 2, "disagree": 0}, "on_each_pair's_order": {"agree": 1, "disagree": 0}, "mean_difference": -0.215, "mean_absolute_difference_as_percent_of_the_mean_size": 8.5, "mean_absolute_difference_in_changes_between_members_as_percent_of_their_mean_size": 1.9}}}, {"quantity": "segregation energy of the lowest state, in eV (negative where it's bound)", "methods_and_checks": ["r²SCAN forms and saddles in the DFT code, from a learned potential's search, with the other methods as single points on those structures, scaled to their own lattices. They're at 0 K, with one defect in a small periodic cell. Each activation energy counts from the lowest state in its own cell, so a boundary that binds the mover can have a higher one than the crystal and still carry more. H, B, C, N and O were made to travel only as interstitials. This sort missed its lab check, of activation energies in metals. Differences between guests in one metal were off by 0.41 eV, or 148% of their measured size. Differences between metals' self-diffusion were off by 0.50 eV, or 54% of their measured size. Most guests' measurements are of the triple product, which includes segregation, and were compared with the route's top over the guest in the perfect crystal. The median of three of our higher-energy boundaries stood for a polycrystal. Each was taken in its easiest direction, though a real polycrystal needs the harder ones too."], "members": [{"member": "Cu (fcc)", "note": "For Li in place of Cu, with one Cu vacancy, at the boundary: in this narrow cell it can travel through its periodic image, by a closed row of displaced atoms or by leaving a part of itself behind, which is no lone defect's route. Such forms, and the hops whose proposed paths do so, were set aside. For Li as an interstitial, or on a site beside an interstitial Cu atom, at the boundary: at its highest point in either direction the two sides have sheared by 0.5 Å, which one defect couldn't do to a wide boundary, so that barrier may depend on the cell's width.", "r²SCAN": -0.17, "PBEsol": -0.15, "RPBE": -0.15}, {"member": "Mo (bcc)", "r²SCAN": -0.11, "PBEsol": -0.05, "RPBE": -0.06}], "agreement": {"margin": 0.05, "all methods": {"on_each_member's_sign": {"agree": 1, "disagree": 0, "too_close_to_tell": 1}, "on_each_pair's_order": {"agree": 1, "disagree": 0}}, "PBEsol against r²SCAN": {"on_each_member's_sign": {"agree": 1, "disagree": 0, "too_close_to_tell": 1}, "on_each_pair's_order": {"agree": 1, "disagree": 0}, "mean_difference": 0.04, "mean_absolute_difference_as_percent_of_the_mean_size": 28.6, "mean_absolute_difference_in_changes_between_members_as_percent_of_their_mean_size": 66.7}, "RPBE against r²SCAN": {"on_each_member's_sign": {"agree": 2, "disagree": 0}, "on_each_pair's_order": {"agree": 1, "disagree": 0}, "mean_difference": 0.035, "mean_absolute_difference_as_percent_of_the_mean_size": 25.0, "mean_absolute_difference_in_changes_between_members_as_percent_of_their_mean_size": 50.0}}}, {"quantity": "activation energy in the easiest direction less the perfect crystal's, in eV", "methods_and_checks": ["r²SCAN forms and saddles in the DFT code, from a learned potential's search, with the other methods as single points on those structures, scaled to their own lattices. They're at 0 K, with one defect in a small periodic cell. Each activation energy counts from the lowest state in its own cell, so a boundary that binds the mover can have a higher one than the crystal and still carry more. H, B, C, N and O were made to travel only as interstitials. This sort missed its lab check, of activation energies in metals. Differences between guests in one metal were off by 0.41 eV, or 148% of their measured size. Differences between metals' self-diffusion were off by 0.50 eV, or 54% of their measured size. Most guests' measurements are of the triple product, which includes segregation, and were compared with the route's top over the guest in the perfect crystal. The median of three of our higher-energy boundaries stood for a polycrystal. Each was taken in its easiest direction, though a real polycrystal needs the harder ones too."], "members": [{"member": "Cu (fcc)", "note": "For Li in place of Cu, with one Cu vacancy, at the boundary: in this narrow cell it can travel through its periodic image, by a closed row of displaced atoms or by leaving a part of itself behind, which is no lone defect's route. Such forms, and the hops whose proposed paths do so, were set aside. For Li as an interstitial, or on a site beside an interstitial Cu atom, at the boundary: at its highest point in either direction the two sides have sheared by 0.5 Å, which one defect couldn't do to a wide boundary, so that barrier may depend on the cell's width.", "r²SCAN": -0.65, "PBEsol": -0.64, "RPBE": -0.58}, {"member": "Mo (bcc)", "r²SCAN": -0.58, "PBEsol": -0.38, "RPBE": -0.38}], "agreement": {"margin": 0.05, "all methods": {"on_each_member's_sign": {"agree": 2, "disagree": 0}, "on_each_pair's_order": {"agree": 1, "disagree": 0}}, "PBEsol against r²SCAN": {"on_each_member's_sign": {"agree": 2, "disagree": 0}, "on_each_pair's_order": {"agree": 1, "disagree": 0}, "mean_difference": 0.105, "mean_absolute_difference_as_percent_of_the_mean_size": 17.1, "mean_absolute_difference_in_changes_between_members_as_percent_of_their_mean_size": 271.4}, "RPBE against r²SCAN": {"on_each_member's_sign": {"agree": 2, "disagree": 0}, "on_each_pair's_order": {"agree": 1, "disagree": 0}, "mean_difference": 0.135, "mean_absolute_difference_as_percent_of_the_mean_size": 22.0, "mean_absolute_difference_in_changes_between_members_as_percent_of_their_mean_size": 185.7}}}, {"quantity": "activation energy of that mover's dilute flux in the easiest direction less the perfect crystal's, in eV (with the segregation energy counted)", "methods_and_checks": ["r²SCAN forms and saddles in the DFT code, from a learned potential's search, with the other methods as single points on those structures, scaled to their own lattices. They're at 0 K, with one defect in a small periodic cell. Each activation energy counts from the lowest state in its own cell, so a boundary that binds the mover can have a higher one than the crystal and still carry more. H, B, C, N and O were made to travel only as interstitials. This sort missed its lab check, of activation energies in metals. Differences between guests in one metal were off by 0.41 eV, or 148% of their measured size. Differences between metals' self-diffusion were off by 0.50 eV, or 54% of their measured size. Most guests' measurements are of the triple product, which includes segregation, and were compared with the route's top over the guest in the perfect crystal. The median of three of our higher-energy boundaries stood for a polycrystal. Each was taken in its easiest direction, though a real polycrystal needs the harder ones too."], "members": [{"member": "Cu (fcc)", "note": "For Li in place of Cu, with one Cu vacancy, at the boundary: in this narrow cell it can travel through its periodic image, by a closed row of displaced atoms or by leaving a part of itself behind, which is no lone defect's route. Such forms, and the hops whose proposed paths do so, were set aside. For Li as an interstitial, or on a site beside an interstitial Cu atom, at the boundary: at its highest point in either direction the two sides have sheared by 0.5 Å, which one defect couldn't do to a wide boundary, so that barrier may depend on the cell's width.", "r²SCAN": -0.82, "PBEsol": -0.79, "RPBE": -0.72}, {"member": "Mo (bcc)", "r²SCAN": -0.69, "PBEsol": -0.42, "RPBE": -0.44}], "agreement": {"margin": 0.05, "all methods": {"on_each_member's_sign": {"agree": 2, "disagree": 0}, "on_each_pair's_order": {"agree": 1, "disagree": 0}}, "PBEsol against r²SCAN": {"on_each_member's_sign": {"agree": 2, "disagree": 0}, "on_each_pair's_order": {"agree": 1, "disagree": 0}, "mean_difference": 0.15, "mean_absolute_difference_as_percent_of_the_mean_size": 19.9, "mean_absolute_difference_in_changes_between_members_as_percent_of_their_mean_size": 184.6}, "RPBE against r²SCAN": {"on_each_member's_sign": {"agree": 2, "disagree": 0}, "on_each_pair's_order": {"agree": 1, "disagree": 0}, "mean_difference": 0.175, "mean_absolute_difference_as_percent_of_the_mean_size": 23.2, "mean_absolute_difference_in_changes_between_members_as_percent_of_their_mean_size": 115.4}}}]}